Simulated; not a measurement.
{"reaction": "Rh(EtCp)(chd) + F → Rh(cyclo[C(CHCH3)CHCHCHCH])(chd) + HF", "what": "Abstraction in the gas: F takes H from C.", "abbreviations": {"EtCp": "ethylcyclopentadienyl, C7H9", "chd": "1,3-cyclohexadiene, C6H8"}, "about": "One reaction of two uncharged molecules in the gas. The first is a precursor for atomic layer or chemical vapour deposition, a fragment of one or the product of its earlier exchanges, and the other a co-reactant, etchant, by-product or radical that it may meet. Such reactions run where doses overlap, and are only analogues of those on a surface. The reaction was listed by rule, so the same pair may react faster in another way, and its molecules may never have been made. Each is taken as a monomer, though some, such as BH3 and many of Al's, dimerise. Formulas show which atoms are joined, and no multiple bonds.", "method": {"program": "PySCF 2.15.1, in Gaussian basis sets with density fitting. Elements beyond Kr have scalar-relativistic core potentials, and lighter ones no relativity.", "search": "The learned potential OrbMol-v2 searched each molecule's shapes, conformers and spins. It sought the path from random guesses with the bonds half made, and by drawing the free molecules together, and followed each saddle down on both sides. Isomers of one complex are taken to interconvert freely.", "structures": "The lowest few forms of each molecule and the lowest path's saddles were relaxed in ωB97X-D3(BJ), in def2-TZVP with def2-SVP on C and H. So were that path's intermediates, and the reactants' complex and the deepest one where the potential binds them by over 34 kJ/mol, in one whole spin. That functional also gave the harmonic vibrations (by finite differences), the dipoles, the Mayer bond orders and the Hirshfeld charges, whose free atoms are spherical, spin-restricted Hartree–Fock ones.", "energies": "Single points on those structures in def2-TZVPD, with no counterpoise correction. ωB97M-V is the main method, and each molecule has the spin that is lowest in it. Open shells are unrestricted, and so is a singlet saddle, pair's complex or molecule with a partly filled d shell, where ωB97X-D3(BJ) finds that lower. Those states were tested for stability only in that functional, from which the others start. The d⁰ molecules of Cr, Ru and Os were tested too, unless a doubt says otherwise, but are taken as open shells only where all four functionals prefer that by 8 kJ/mol or more, since exact exchange favours it. Other singlet molecules are restricted and untested. r²SCAN has no exact exchange, and usually puts barriers too low. Spin–orbit coupling is left out, but for the levels of free O, OH and halogen atoms, which are from separate first-order PBE0 runs in our DFT code.", "thermal_terms": "Ideal gases at 1 bar, of rigid rotors with unscaled harmonic vibrations, each in one conformer. The entropy of modes under about 100 cm⁻¹ is damped by Grimme's formula. All the methods share these terms.", "rates": "Transition-state theory from the free reactants over each saddle, with Eckart's tunnelling. That is in series with their meeting, as hard spheres 5 Å across, and with the products' parting, by detailed balance with such a meeting (or for a single product, with its falling apart at kT/h). They're forward rates, in the limit of high pressure, with any complex in a steady state. An error of 10 kJ/mol changes one eightfold at 300 °C. The shared entropies' error can be tenfold too, and isn't in the spread."}, "known_errors": ["Against measurements on small molecules, ωB97M-V missed three of our five marks. Its reaction enthalpies are off by 7 kJ/mol on average (8%) in 27 cases with no transition metal, which passed, and by 20 (24%) in 14 with one, which missed. Its 16 rates of abstraction are off threefold on average, which passed. Its 12 other rates are off twentyfold, and their changes between like cases by 106%, which missed. The worst are its only two of transition metals: Ti(NMe2)4 with NH3 is ten million times too slow, for no known reason, and Fe(CO)4 with H2, which changes spin, 20,000 times too fast. Its 20 activation energies are off by 7 kJ/mol (42%), which missed. In that order CCSD(T), which lacks that Ti case, is off by 6%, 16%, elevenfold, eightfold and 21%. Four more cases have no calculated rate. Nearly all the rates are of silanes and germanes, and none is of Mo, W, Ru, Rh or Ir, nor of an exchange between centres, a silylation, an addition to an oxo or a transfer of O.", "In 47 random cases with a rate, most of them small, a separate search from other random starts gave one over ten times higher in 1 (2%), by 300,000 times, and over ten times lower in 2.", "DFT refines only the potential's lowest saddle for a stage, unless that fails. "], "molecules": {"Rh(EtCp)(chd)": {"spin": "singlet", "reacting_bonds": ["C–H 1.10 Å, order 0.94"], "charges_e": ["Rh +0.33", "C -0.07"], "dipole_D": 0.2, "symmetry_number": 1}, "F": {"spin": "doublet", "dipole_D": 0.0, "symmetry_number": 1}, "Rh(cyclo[C(CHCH3)CHCHCHCH])(chd)": {"spin": "doublet", "charges_e": ["Rh +0.33"], "dipole_D": 0.45, "symmetry_number": 1}, "HF": {"spin": "singlet", "reacting_bonds": ["F–H 0.93 Å, order 0.97"], "charges_e": ["F -0.22"], "dipole_D": 1.9, "symmetry_number": 1}}, "reaction_enthalpy_at_298_K_kJ_mol": {"ωB97M-V": -186.9, "PW6B95-D3(BJ)": -196.6, "PBE0-D3(BJ)": -194.3, "r²SCAN-D4": -209.5, "range": "22.6 kJ/mol, 11% of their mean size", "signs": "agree"}, "of_which_zero_point_kJ_mol": -13.9, "reaction_entropy_at_298_K_J_mol_K": 35.0, "ωB97M-V_reaction_free_energy_at_1_bar_kJ_mol": {"100 °C": -199.8, "200 °C": -203.2, "300 °C": -206.7, "400 °C": -210.1}, "paths": [{"whole_spin": "doublet", "tries": 224, "path": "The lowest found. A lower one may exist.", "stages": [{"saddle_between": "the reactants' complex and the products' complex, by descents on the potential, whose saddle is like this one", "imaginary_mode_cm-1": "1430i", "enthalpy_over_the_free_reactants_at_298_K_kJ_mol": {"ωB97M-V": -147.8, "PW6B95-D3(BJ)": -160.1, "PBE0-D3(BJ)": -157.8, "r²SCAN-D4": -195.3, "range": "47.5 kJ/mol, 29% of their mean size", "signs": "agree"}, "of_which_zero_point_kJ_mol": -12.7, "entropy_at_298_K_J_mol_K": -127.2, "parting": ["C–H 1.35 Å, order 0.51"], "forming": ["F–H 1.18 Å, order 0.43"], "other_bonds_between_the_two": ["Rh–F 2.60 Å, order 0.20"], "charge_on_the_first_reactants_atoms_e": 0.3, "spin_on_them": 0.89, "structure_Å": "Rh 0.00 0.00 0.00; C 1.69 -3.58 1.96; H 1.34 -4.62 2.02; H 2.18 -3.46 0.98; H 2.46 -3.44 2.74; C 0.52 -2.62 2.10; H -0.22 -2.69 0.98; H -0.18 -2.85 2.92; C 0.75 -1.21 1.94; C -0.19 -0.15 2.22; H -1.14 -0.29 2.74; C 0.40 1.11 1.89; H -0.02 2.09 2.08; C 1.64 0.84 1.24; H 2.34 1.58 0.85; C 1.80 -0.58 1.18; H 2.67 -1.09 0.76; C 0.16 1.05 -1.82; H 0.95 1.79 -1.91; C -1.08 1.37 -1.17; H -1.25 2.37 -0.76; C -1.94 0.27 -0.92; H -2.79 0.45 -0.25; C -2.12 -0.83 -1.94; H -2.86 -0.50 -2.69; H -2.52 -1.72 -1.44; C -0.78 -1.19 -2.62; H -0.53 -2.24 -2.41; H -0.84 -1.07 -3.71; C 0.36 -0.33 -2.11; H 1.36 -0.63 -2.41; F -0.76 -2.49 -0.05"}], "lowest_complexes_found": [{"what": "the reactants' complex", "enthalpy_over_the_free_reactants_at_298_K_kJ_mol": {"ωB97M-V": -246.2, "PW6B95-D3(BJ)": -240.1, "PBE0-D3(BJ)": -232.5, "r²SCAN-D4": -260.4, "range": "27.9 kJ/mol, 11% of their mean size", "signs": "agree"}, "entropy_at_298_K_J_mol_K": -112.6, "parting": ["C–H 1.10 Å, order 0.93"], "forming": ["F–H 3.03 Å, order 0.00"], "other_bonds_between_the_two": ["Rh–F 1.97 Å, order 0.55"], "charge_on_the_first_reactants_atoms_e": 0.36, "spin_on_them": 0.95}]}], "rates": {"°C": [100, 200, 300, 400], "log10_rate_constant_cm3_per_molecule_and_s": {"ωB97M-V": [-9.3, -9.2, -9.2, -9.2], "PW6B95-D3(BJ)": [-9.3, -9.2, -9.2, -9.2], "PBE0-D3(BJ)": [-9.3, -9.2, -9.2, -9.2], "r²SCAN-D4": [-9.3, -9.2, -9.2, -9.2], "range": [0.0, 0.0, 0.0, 0.0]}, "ωB97M-V_log10_chance_per_collision": [0.0, 0.0, 0.0, 0.0], "ωB97M-V_limited_at_300_°C_by": "the reactants' meeting, so this is only a ceiling, and the need to line up can make the real rate far lower", "ωB97M-V_tunnelling_factor_at_the_highest_saddle": [1.0, 1.0, 1.0, 1.0]}, "doubts": ["Some of these results are doubtful; see the notes after them."], "notes_on_the_results": {"doubts": ["Its highest saddle lies below the free reactants in electronic energy, where transition-state theory overstates the rate. No barrier was sought on the way into the complex before it."]}, "run_times": ["search over shapes, conformers and spins, with the learned potential OrbMol-v2, 2 runs (30 to 31 atoms): 297 to 333 s each on 16 vCPUs (AMD EPYC).", "ωB97X-D3(BJ) relaxations and vibrations, and single points in four functionals, in PySCF, 2 runs (30 to 31 atoms): 4,658 to 5,455 s each on 16 vCPUs (AMD EPYC).", "ωB97X-D3(BJ) relaxations and vibrations, and single points in four functionals, in PySCF, 2 runs (1 to 2 atoms): 7 to 10 s each on 4 vCPUs (AMD EPYC, Intel Xeon).", "search over shapes, conformers and spins, with the learned potential OrbMol-v2 (2 atoms): 12 s on 4 vCPUs (AMD EPYC).", "search for a reaction's path, with the learned potential OrbMol-v2, 2 runs (32 atoms): 2,780 to 3,094 s each on 16 vCPUs (AMD EPYC).", "ωB97X-D3(BJ) saddle search and vibrations, and single points in four functionals, in PySCF (32 atoms): 9,180 s on 16 vCPUs (AMD EPYC).", "ωB97X-D3(BJ) relaxation of a complex, its vibrations, and single points in four functionals, in PySCF (32 atoms): 8,618 s on 16 vCPUs (AMD EPYC)."]}